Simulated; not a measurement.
{"formula": "Ba3Zn2Sn3", "space_group": "Cmcm", "property": "plasma frequency and Fermi velocity", "method": {"name": "r²SCAN", "program": "The DFT code and BoltzTraP2 26.3.1", "known_error": "In our tests on 28 metals, its plasma frequencies missed the measured ones by 13% in the median and were mostly too high, most of all in the magnets Fe and FeSn, at 1.7 and 2.6 times the measured."}, "notes": ["BoltzTraP2 interpolated the bands from 3560 irreducible k-points. The sums over the Fermi surface are at 300 K, without spin–orbit coupling. The plasma frequency is Drude's, unscreened. All electrons are taken to have one mean free path λ, which isn't calculated. Correlations that make electrons heavier are left out."], "caution": "Some of these results are doubtful; see the notes after them.", "structure": {"cell": {"a": 5.161, "b": 11.826, "c": 16.581}, "sites": [["Ba", "4c", 0, 0.1158, 0.25], ["Ba", "8f", 0, 0.4019, 0.1084], ["Zn", "8f", 0, 0.2918, 0.5944], ["Sn", "4c", 0, 0.8099, 0.25], ["Sn", "8f", 0, 0.1185, 0.033]], "relaxed_in": "r²SCAN", "starting_structure": "a guess, made by putting other elements into a known structure and scaling its cell"}, "values": {"plasma_frequency_eV": 0.81, "rms_fermi_velocity_1e5_m_per_s": 5.16, "resistivity_times_mean_free_path_1e-16_ohm_m2": 424, "lowest_plasma_frequency_eV": 0.48, "highest_plasma_frequency_eV": 1.18, "resistivity_times_mean_free_path_along_best_axis_1e-16_ohm_m2": 225, "resistivity_times_mean_free_path_along_worst_axis_1e-16_ohm_m2": 948}, "ground_state": {"method": "r²SCAN", "program": "dft", "energy_above_hull_meV_per_atom": 59, "magnetic_order": "none"}, "notes_on_the_results": {"notes": ["The plasma frequency is 1.18 eV along a, 0.60 along c and 0.48 along b, with a root mean square of 0.81. On their own k-mesh, these sums have 0.030 states per eV and atom at the Fermi level.", "The resistivity times λ is 225 × 10⁻¹⁶ Ω m² along a, 632 along c and 948 along b, with a harmonic mean of 424.", "In this method it has few carriers, whose number rests on a slight overlap of the bands, so these figures are only rough."]}, "run_times": {"this_property": ["r²SCAN single point with band energies, 12 runs (16 atoms, 96 k-points): from 25 s (bands at 42 k-points) to 5.6 min (bands at 1,780 k-points) on 16 vCPUs, summing to 20 min.", "BoltzTraP2, band interpolation and Boltzmann transport, 5 runs (16 atoms, 6 bands): from 3 s (42 irreducible k-points) to 11 s (1,386 irreducible k-points) on 4 vCPUs (AMD EPYC), summing to 24 s.", "BoltzTraP2, band interpolation and Boltzmann transport (16 atoms, 6 bands, 3,560 irreducible k-points): 39 s on 32 vCPUs (AMD EPYC).", "Together these used 5.8 vCPU-hours."]}}